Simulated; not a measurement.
{"property": "how strain changes a point defect's energies", "host": "zinc-blende InP", "formula": "InP", "defect": "Cr on a site of In", "symbol": "Cr_In", "method": "Plane-wave PAW DFT, in a supercell of 256 sites with one k-point away from Γ, Gaussian smearing of 0.01 eV and no symmetry, at 0 K and without vibrations, dispersion or spin–orbit coupling. Each charge starts from its own lowest site, structure and spin, which a search of many sites, rebonded shapes and random moves had found in r²SCAN and HSE06, without strain. HSE06 relaxed the atoms to 0.005 eV/Å without strain, and to 0.01 at each strain of the series. DD-r²SCAN and r²SCAN each moved the atoms again, without strain. Each method has its own lattice and elastic constants, and its cutoff's middle is 390 eV in HSE06, 570 eV in DD-r²SCAN and 570 eV in r²SCAN. DD-r²SCAN is a dielectric-dependent global hybrid on r²SCAN, whose 10.3% of exact exchange is the inverse of r²SCAN's optical permittivity. Each relaxed cell was searched for lower electronic states, with an open shell's net spin held. A strained one starts from the unstrained structure and magnetic order, so another form may come lower under strain. Dipoles come from the stress less the perfect supercell's, averaged over the defect's own symmetry. Charged formation energies have Kumagai and Oba's correction, with r²SCAN's static permittivity and its slope in the strain. Their dipoles take the band edge's own slope, in place of the program's estimated offset.", "known_error": "Against measurements, and as a share of their mean size, HSE06 missed the volumes of 12 dopants in Si, Ge, GaAs and diamond by 20% on average, the pressure shifts of 16 levels in Si, Ge, GaAs and InP by 19%, and the traceless dipoles of 6 defects in Si and diamond by 26%, with every clear sign right. Most of those levels' shifts are largely the band's own. No other host was checked, and so no oxide or nitride.", "definitions": "Strain and stress are positive in tension. The conventional cell's a lies along x and its b in the plane of x and y, and tensors are listed as xx, yy, zz, yz, xz and xy. The elastic dipole is minus the formation energy's slope in the strain, with the atoms' chemical potentials fixed. The relaxation volume is that energy's slope in the pressure, where 1 Å³ is 6.24 meV/GPa. It's the crystal's change of volume at a fixed number of sites. An atom's listed neighbours are only its nearest, and may leave out bonds that are over about a tenth longer. A charged defect's values depend on where its electrons go, and have the Fermi level tied to the valence band's top unless they name the conduction band. Where a strain splits either edge, dipoles and slopes take its mean, while the series takes the highest valence state and the lowest conduction one. Under biaxial strain the crystal is a film on the named plane with a free face, and under uniaxial stress a bar along the named direction with free sides, both by linear elasticity. Slopes are for the printed orientation under each equivalent plane or direction. The series takes at each sign the one that lowers the energy most, as if the defect could turn. Each charge is oriented and turned by itself, so the difference of two charges' printed slopes needn't be a level's.", "notes": [], "host_crystal": {"space_group": "F-43m", "a_b_c_Å": {"HSE06": [5.902, 5.902, 5.902], "DD-r²SCAN": [5.892, 5.892, 5.892], "r²SCAN": [5.907, 5.907, 5.907]}, "volume_per_atom_Å3": {"HSE06": 25.7, "DD-r²SCAN": 25.57, "r²SCAN": 25.76}, "bulk_modulus_GPa": {"HSE06": 69, "DD-r²SCAN": 71, "r²SCAN": 68}, "elastic_constants_in_HSE06_GPa": {"C11": 100, "C12": 54, "C44": 47}, "band_gap_eV": {"HSE06": 1.36, "DD-r²SCAN": 1.53, "r²SCAN": 1.03}, "gap_under_pressure_meV_per_GPa": {"HSE06": 88.5, "DD-r²SCAN": 87.6, "r²SCAN": 85.4}, "dipole_to_add_per_unit_charge_for_the_conduction_band_in_HSE06_eV": [6.1, 6.1, 6.1, 0.0, 0.0, 0.0]}, "states": [{"charge": 1, "net_spin_μB": 2, "structure_in_HSE06": {"point_group_within_0.04_Å": "-43m", "in_words": "One Cr has 4 P at 2.37 Å, and lies on a site of In, which in the perfect crystal has 4 neighbours at a mean 2.56 Å. The largest moments, in μB, are 2.89 on Cr, -0.14 on P, -0.14 on P and -0.14 on P.", "nearest_atoms_Å": ["Cr 0.00 0.00 0.00", "P -1.37 -1.37 -1.37", "P 1.37 1.37 -1.37", "P 1.37 -1.37 1.37", "P -1.36 1.37 1.37"]}, "Bader_charges_and_volumes_in_HSE06": "Cr +1.12 e and 13.7 Å³; the perfect host's In +0.99 e and 21.4 Å³; the perfect host's P -0.99 e and 30.0 Å³", "elastic_dipole_eV": {"HSE06": [-5.0, -5.0, -5.0, 0.0, 0.0, 0.0], "DD-r²SCAN": [-5.3, -5.3, -5.3, 0.0, 0.0, 0.0], "r²SCAN": [-5.6, -5.6, -5.6, 0.0, 0.0, 0.0]}, "relaxation_volume_Å3": {"HSE06": -11.6, "DD-r²SCAN": -11.9, "r²SCAN": -13.2}, "relaxation_volume_with_the_Fermi_level_at_the_conduction_band_Å3": {"HSE06": 2.6, "DD-r²SCAN": 2.1, "r²SCAN": 0.5}, "slopes_of_the_formation_energy": {"meV_per_%_of_biaxial_strain": {"(0 0 1), (0 1 0), (1 0 0)": {"HSE06": 47, "DD-r²SCAN": 48, "r²SCAN": 51}}, "meV_per_%_of_strain_under_uniaxial_stress": {"[1 1 0], [1 -1 0], [1 0 -1], [0 1 1], [0 1 -1], [1 0 1]": {"HSE06": 23, "DD-r²SCAN": 24, "r²SCAN": 25}}}}, {"charge": 0, "net_spin_μB": 3, "structure_in_HSE06": {"point_group_within_0.04_Å": "mm2", "in_words": "One Cr has 4 P at 2.41 to 2.42 Å, and lies on a site of In, which in the perfect crystal has 4 neighbours at a mean 2.56 Å. The largest moments, in μB, are 3.19 on Cr.", "nearest_atoms_Å": ["Cr 0.00 0.00 0.00", "P -1.46 -1.47 -1.24", "P 1.47 1.46 -1.24", "P 1.36 -1.36 1.46", "P -1.36 1.36 1.46"]}, "Bader_charges_and_volumes_in_HSE06": "Cr +1.15 e and 14.2 Å³", "elastic_dipole_eV": {"HSE06": [-4.0, -4.0, -6.4, 0.0, 0.0, 2.8], "DD-r²SCAN": [-4.2, -4.2, -6.6, 0.0, 0.0, 2.9], "r²SCAN": [-4.5, -4.5, -6.8, 0.0, 0.0, 2.8]}, "relaxation_volume_Å3": {"HSE06": -11.1, "DD-r²SCAN": -11.2, "r²SCAN": -12.4}, "slopes_of_the_formation_energy": {"meV_per_%_of_biaxial_strain": {"(0 0 1)": {"HSE06": 11, "DD-r²SCAN": 12, "r²SCAN": 16}, "(0 1 0), (1 0 0)": {"HSE06": 61, "DD-r²SCAN": 62, "r²SCAN": 64}}, "meV_per_%_of_strain_under_uniaxial_stress": {"[1 1 0]": {"HSE06": -23, "DD-r²SCAN": -23, "r²SCAN": -20}, "[1 -1 0]": {"HSE06": 34, "DD-r²SCAN": 35, "r²SCAN": 36}, "[1 0 -1], [0 1 1], [0 1 -1], [1 0 1]": {"HSE06": 30, "DD-r²SCAN": 31, "r²SCAN": 32}}}}, {"charge": -1, "net_spin_μB": 4, "structure_in_HSE06": {"point_group_within_0.04_Å": "-42m", "in_words": "One Cr has 4 P at 2.46 to 2.47 Å, and lies on a site of In, which in the perfect crystal has 4 neighbours at a mean 2.56 Å. The largest moments, in μB, are 3.65 on Cr.", "nearest_atoms_Å": ["Cr 0.00 0.00 0.00", "P -1.46 -1.46 -1.35", "P 1.46 1.46 -1.36", "P 1.46 -1.46 1.36", "P -1.46 1.46 1.36"]}, "Bader_charges_and_volumes_in_HSE06": "Cr +1.06 e and 15.4 Å³", "elastic_dipole_eV": {"HSE06": [-1.9, -1.9, -6.0, 0.0, 0.0, 0.0], "DD-r²SCAN": [-2.2, -2.2, -6.4, 0.0, 0.0, 0.0], "r²SCAN": [-2.7, -2.7, -6.9, 0.0, 0.0, 0.0]}, "relaxation_volume_Å3": {"HSE06": -7.5, "DD-r²SCAN": -8.0, "r²SCAN": -9.6}, "relaxation_volume_with_the_Fermi_level_at_the_conduction_band_Å3": {"HSE06": -21.7, "DD-r²SCAN": -22.1, "r²SCAN": -23.3}, "slopes_of_the_formation_energy": {"meV_per_%_of_biaxial_strain": {"(0 0 1)": {"HSE06": -26, "DD-r²SCAN": -26, "r²SCAN": -21}, "(0 1 0), (1 0 0)": {"HSE06": 58, "DD-r²SCAN": 62, "r²SCAN": 67}}, "meV_per_%_of_strain_under_uniaxial_stress": {"[1 1 0], [1 -1 0]": {"HSE06": -13, "DD-r²SCAN": -13, "r²SCAN": -11}, "[1 0 -1], [0 1 1], [0 1 -1], [1 0 1]": {"HSE06": 29, "DD-r²SCAN": 31, "r²SCAN": 33}}}}], "levels": [{"transition": "(+1/0)", "above_the_valence_band_eV": {"HSE06": 0.23, "DD-r²SCAN": 0.36, "r²SCAN": 0.34}, "growth_of_its_distance_from_the_valence_band_meV_per_GPa": {"HSE06": 3, "DD-r²SCAN": 4, "r²SCAN": 5}, "growth_of_its_distance_from_the_conduction_band_meV_per_GPa": {"HSE06": 85, "DD-r²SCAN": 83, "r²SCAN": 81}}, {"transition": "(0/-1)", "above_the_valence_band_eV": {"HSE06": 0.78, "DD-r²SCAN": 0.94, "r²SCAN": 0.84}, "growth_of_its_distance_from_the_valence_band_meV_per_GPa": {"HSE06": 22, "DD-r²SCAN": 20, "r²SCAN": 17}, "growth_of_its_distance_from_the_conduction_band_meV_per_GPa": {"HSE06": 66, "DD-r²SCAN": 68, "r²SCAN": 68}}], "agreement_of_the_methods": "Each of the defect's volumes and slopes has 3 methods. Of the 20 that aren't close to zero, they agree on every sign, and their range is a median 12% of the largest size. They agree on the order of the charges' volumes.", "series_in_HSE06": {"hydrostatic_pressure": {"volume_change_%": [-1.5, 0.0, 1.5], "pressure_GPa": [1.08, 0.0, -1.0], "band_gap_eV": [1.456, 1.364, 1.272], "charge_+1": {"change_in_formation_energy_meV": [-77, 0, 73], "the_same_at_the_conduction_band_meV": [14, 0, -20], "mean_distance_from_Cr_to_its_4_nearest_P_Å": [2.353, 2.366, 2.38]}, "charge_0": {"change_in_formation_energy_meV": [-74, 0, 69], "mean_distance_from_Cr_to_its_4_nearest_P_Å": [2.399, 2.414, 2.43]}, "charge_-1": {"change_in_formation_energy_meV": [-51, 0, 46], "mean_distance_from_Cr_to_its_4_nearest_P_Å": [2.45, 2.467, 2.483]}, "(+1/0)_above_the_valence_band_eV": [0.23, 0.227, 0.224], "(0/-1)_above_the_valence_band_eV": [0.801, 0.778, 0.755]}, "biaxial_strain_on_(0 0 1)_unless_another_is_named": {"strain_%": [-2.0, -1.0, 0.0, 1.0, 2.0], "stress_GPa": [-2.05, -0.99, 0.0, 0.94, 1.82], "volume_change_per_unit_strain": 0.93, "band_gap_eV": [1.398, 1.384, 1.364, 1.24, 1.119], "rise_of_the_valence_top_beyond_its_mean_slope_meV": [75, 36, 0, 66, 127], "what_spin–orbit_coupling_would_add_to_that_rise_meV": [-3, -2, 0, -21, -28], "charge_+1": {"change_in_formation_energy_meV": [-32, -14, 0, 109, 208], "the_same_at_the_conduction_band_meV": [1, 6, 0, -15, -38], "mean_distance_from_Cr_to_its_4_nearest_P_Å": [2.348, 2.357, 2.366, 2.376, 2.385]}, "charge_0": {"plane": ["(0 1 0)", "(0 1 0)", null, "(0 0 1)", "(0 0 1)"], "change_in_formation_energy_meV": [-201, -86, 0, 9, 16], "mean_distance_from_Cr_to_its_4_nearest_P_Å": [2.395, 2.405, 2.414, 2.423, 2.432]}, "charge_-1": {"plane": ["(0 1 0)", "(0 1 0)", null, "(0 0 1)", "(0 0 1)"], "change_in_formation_energy_meV": [-205, -97, 0, -93, -184], "mean_distance_from_Cr_to_its_4_nearest_P_Å": [2.444, 2.455, 2.467, 2.474, 2.483]}, "(+1/0)_above_the_valence_band_eV": [0.059, 0.156, 0.227, 0.127, 0.036], "(0/-1)_above_the_valence_band_eV": [0.774, 0.767, 0.778, 0.676, 0.578]}, "uniaxial_stress_along_[1 1 0]_unless_another_is_named": {"strain_%": [-1.0, 0.0, 1.0], "stress_GPa": [-0.97, 0.0, 0.94], "volume_change_per_unit_strain": 0.46, "band_gap_eV": [1.339, 1.364, 1.302], "rise_of_the_valence_top_beyond_its_mean_slope_meV": [51, 0, 32], "what_spin–orbit_coupling_would_add_to_that_rise_meV": [-18, 0, -8], "charge_+1": {"change_in_formation_energy_meV": [27, 0, 54], "the_same_at_the_conduction_band_meV": [1, 0, -9], "mean_distance_from_Cr_to_its_4_nearest_P_Å": [2.362, 2.366, 2.371]}, "charge_0": {"direction": ["[1 -1 0]", null, "[1 1 0]"], "change_in_formation_energy_meV": [-36, 0, -24], "mean_distance_from_Cr_to_its_4_nearest_P_Å": [2.41, 2.414, 2.418]}, "charge_-1": {"direction": ["[1 0 -1]", null, "[1 1 0]"], "change_in_formation_energy_meV": [-86, 0, -46], "mean_distance_from_Cr_to_its_4_nearest_P_Å": [2.461, 2.467, 2.471]}, "(+1/0)_above_the_valence_band_eV": [0.165, 0.227, 0.15], "(0/-1)_above_the_valence_band_eV": [0.728, 0.778, 0.756]}}, "run_times": ["HSE06 relaxation and search for lower states of the perfect supercell, in the DFT code (256 atoms): 72 s on one H200.", "HSE06 relaxation and search for lower states, in the DFT code, 3 runs (256 atoms): 81 to 207 s each on one H100.", "HSE06 relaxations and searches for lower states under strain of the perfect supercell, in the DFT code, 5 runs (256 atoms): 112 to 225 s each on one H200.", "HSE06 relaxations and searches for lower states under strain, in the DFT code, 3 runs (256 atoms): 598 to 810 s each on one H100.", "HSE06 relaxations and searches for lower states under strain of the perfect supercell, in the DFT code (256 atoms): 220 s on one H100.", "DD-r²SCAN relaxation and search for lower states of the perfect supercell, in the DFT code (256 atoms): 119 s on one H200.", "DD-r²SCAN relaxation and search for lower states, in the DFT code, 3 runs (256 atoms): 157 to 239 s each on one H100.", "r²SCAN relaxation and search for lower states of the perfect supercell, in the DFT code (256 atoms): 238 s on 32 vCPUs (AMD EPYC).", "r²SCAN relaxation and search for lower states, in the DFT code, 3 runs (256 atoms): 827 to 940 s each on 32 vCPUs (AMD EPYC 9755, Intel Xeon 6975P-C)."]}